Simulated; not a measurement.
{"material": "Fm-3m ZrN(100) on Pnma GeS(100)", "family": "metals on semiconductors and insulators", "design": {"substrate": "GeS", "film": "ZrN", "fit": 1}, "method": "One abrupt interface between two stoichiometric slabs in vacuum, at 0 K, with the film strained to the substrate. Indices are on the axes of each space group's standard setting. Each crystal was relaxed beforehand in r²SCAN+rVV10 in VASP. The learned potential PET-MAD ranked its faces and endings, and with D3 chose the arrangement, and but for magnetic metals and some other magnets set the film's thinning and inner displacements and each slab's far face, which DFT holds as they are. r²SCAN+rVV10 in our DFT code (PAW, 480 eV, dipole correction) relaxed up to 6 Å on each side of the interface, and the same atoms of each slab alone, for up to three pairs of endings. The values are those of the pair with the highest work of separation less the cost of its two cuts, which is the potential's less what the bare slabs gain in DFT. Band edges are those of the unstrained bulk crystals in HSE06, plus any spin–orbit shift from r²SCAN in VASP, lined up by the atoms' potentials in each slab's middle, and followed to the interface along any field there.", "check_against_measurements": {"summary": "The barriers were compared with published measurements on 249 pairs, whatever face was measured and with a pair's two barriers related by its measured gap, and were 0.45 eV off for electrons and 0.53 for holes (root mean square), with the largest misses on wide gaps. Their differences between two substrates under one metal beat predicting none, though for electrons only narrowly without the gaps of over 5 eV, but those between two metals on one substrate didn't: they were 0.44 eV off against 0.38, though 70% of those measured at 0.2 eV or more had the right sign. The works were compared with those of 62 pairs, mostly from liquid drops on ceramics or glass and then raised by 28% (the median by which the solid metals' calculated surface energies exceed their liquids' measured surface tensions), and were 0.76 J/m² too high on average, most of all on nitrides, SiC and diamond, and their differences were worse than predicting none (1.04 against 0.54 J/m²). The dipole is unchecked. Where two metals' barriers were calculated to differ by 0.65 eV or more, the measured difference was typically a third of that, so a ranking of metals is the calculation's, and may not hold in real contacts. The 25 electron barriers that were calculated at 0.6 eV or less, with 1.5 eV or more for holes, were 0.5 eV too low on average. About a fifth of the library was added after this comparison: most of its magnets, ordered alloys and semimetals, every crystal of over 24 atoms, and those with Pr, Nd or a noble gas. Eleven electron barriers with those metals, seven of them Cr's, were then 0.77 eV off, or 0.43 without Cr on BN, which was 2.2 eV too low. Three more were stopped unfinished.", "properties": {"electron barrier": {"bar": "missed, with an error in a change of substrate of 0.63 eV, against a bar of 0.40 and 1.31 for predicting no change", "least_change_taken_as_resolved": "0.65 eV"}, "hole barrier": {"bar": "missed, with an error in a change of substrate of 0.80 eV, against a bar of 0.40 and 1.71 for predicting no change", "least_change_taken_as_resolved": "0.8 eV"}}, "failed": {"a barrier's change between two metals on one substrate": "an error of 0.44 eV, against a bar of 0.40 and 0.38 for predicting no change", "work of separation": "an error in a change of 1.04 J/m², against a bar of 0.45 and 0.54 for predicting no change"}}, "known_limit": "Against measurements of liquid metals on crystals with a gap, this method's works of separation did worse than predicting no change. They are those of ideal, clean faces, and can be many times the measured ones, above all on diamond, SiC and nitrides.", "warnings": ["Nothing tests how far the two crystals would react in time, or whether this interface could be grown. Other faces, endings or oxygen contents can give very different values."], "substrate": {"formula": "GeS", "space_group": "Pnma", "lattice_lengths_A": [10.519, 3.602, 4.409], "face": "(100)", "cells_in_the_ending": 1, "outer_planes_before_relaxing": "GeS, GeS at 2.5 Å", "on_the_relaxed_bare_face": "each element's outermost atom lies at a depth of 0.0 Å for Ge and 0.3 Å for S", "hse06_gap_eV": 1.69, "r2scan_rvv10_gap_without_spin_orbit_coupling_eV": 1.3, "spin_orbit_coupling_included": true, "bare_ionisation_energy_eV": 5.16, "bare_electron_affinity_eV": 3.47}, "film": {"formula": "ZrN", "space_group": "Fm-3m", "lattice_lengths_A": [4.58, 4.58, 4.58], "face": "(100)", "cells_in_the_ending": 1, "outer_planes_before_relaxing": "ZrN, ZrN at 2.3 Å", "on_the_relaxed_bare_face": "each element's outermost atom lies at a depth of 0.0 Å for N and 0.2 Å for Zr", "note": "The lattice lengths are the unstrained crystal's, and the bare levels the strained film's.", "bare_work_function_eV": 2.22}, "fit": "6 cells of ZrN(100) on 4 of GeS(100), with [03-1] along [010], in 63.5 Å² and 152 atoms; the film is strained by +4.8% and −3.7% in the plane and +0.1% along its normal", "values": {"electron_barrier_eV": 0.35, "hole_barrier_eV": 1.33, "work_of_separation_J_per_m2": 0.92, "shortest_distance_across_A": 2.75, "interface_dipole_eV": -1.61}, "standard_errors": {}, "definitions": {"electron_barrier_eV": "The substrate's conduction edge less the Fermi level.", "hole_barrier_eV": "The Fermi level less the substrate's valence edge.", "work_of_separation_J_per_m2": "The energy to part the interface into two relaxed slabs, with the film still strained.", "shortest_distance_across_A": "The shortest distance between an atom of the substrate and one of the film.", "interface_dipole_eV": "How far joining raises the film's levels against the substrate's, from where a common vacuum level puts them."}, "search": ["the learned potential PET-MAD, with D3's dispersion, relaxed 32 placings, and has a work of separation of 0.93 J/m² for this one", "GeS ends, before relaxing and in one cell of its face, in GeS, GeS at 2.5 Å", "ZrN ends, before relaxing and in one cell of its face, in ZrN, ZrN at 2.3 Å"], "other_endings": [], "bonding": "shortest distance across 2.75 Å (Zr–S, the film's atom first); contacts within 1.17 times their covalent radii and 0.7 Å of both atoms' shortest: Zr–S 3.1 per nm² at 2.75–2.97 Å, Zr–Ge 6.3 per nm² at 2.97–3.42 Å", "structure": {"cell_A": [[-7.204, 0.0, 0.0], [-3.602, -8.819, 0.0], [0.0, 0.0, 51.84]], "symbols": "Ge S S Ge Ge S S Ge Ge S S Ge Ge S S Ge Ge S S Ge Ge S S Ge Ge S S Ge Ge S S Ge Ge S S Ge Ge S S Ge Ge S S Ge Ge S S Ge Ge S S Ge Ge S S Ge Ge S S Ge Ge S S Ge Ge S S Ge Ge S S Ge Ge S S Ge Ge S S Ge Zr N Zr N Zr N Zr N Zr N Zr N Zr N Zr N Zr N Zr N Zr N Zr N Zr N Zr N Zr N Zr N Zr N Zr N Zr N Zr N Zr N Zr N Zr N Zr N Zr N Zr N Zr N Zr N Zr N Zr N Zr N Zr N Zr N Zr N Zr N Zr N", "substrate_atoms": 80, "positions_from_the_learned_potential_A": [[-4.5, -1.76, 6.82], [-6.3, -0.16, 7.13], [-4.5, -2.35, 9.16], [-6.3, -3.95, 9.46], [-4.5, -0.58, 12.18], [-6.3, -2.17, 12.48], [-4.5, -4.38, 14.55], [-6.3, -2.78, 14.84], [-4.5, -1.63, 17.44], [-6.3, -0.03, 17.74], [-4.5, -2.24, 19.81], [-6.3, -3.83, 20.1], [-4.5, -0.58, 22.7], [-6.3, -2.17, 23.0], [-4.5, -4.38, 25.07], [-6.3, -2.78, 25.36], [-4.49, -1.75, 27.98], [-6.33, -0.15, 28.41], [-4.38, -2.47, 30.42], [-6.31, -3.95, 30.6], [-0.9, -1.76, 6.82], [-2.7, -0.16, 7.13], [-8.1, -2.35, 9.16], [-2.7, -3.95, 9.46], [-0.9, -0.58, 12.18], [-2.7, -2.17, 12.48], [-8.1, -4.38, 14.55], [-2.7, -2.78, 14.84], [-0.9, -1.63, 17.44], [-2.7, -0.03, 17.74], [-8.1, -2.24, 19.81], [-2.7, -3.83, 20.1], [-0.9, -0.58, 22.7], [-2.7, -2.17, 23.0], [-8.1, -4.38, 25.07], [-2.7, -2.78, 25.36], [-0.9, -1.73, 27.79], [-2.72, -0.15, 28.25], [-8.09, -2.43, 30.14], [-2.56, -4.03, 30.63], [-4.5, -6.17, 6.82], [-6.3, -4.57, 7.13], [-4.5, -6.76, 9.16], [-6.3, -8.36, 9.46], [-4.5, -4.99, 12.18], [-6.3, -6.58, 12.48], [-4.5, -8.79, 14.55], [-6.3, -7.19, 14.84], [-4.5, -6.03, 17.44], [-6.3, -4.44, 17.74], [-4.5, -6.64, 19.81], [-6.3, -8.24, 20.1], [-4.5, -4.99, 22.7], [-6.3, -6.58, 23.0], [-4.5, -8.79, 25.07], [-6.3, -7.19, 25.36], [-4.55, -6.31, 28.14], [-6.31, -4.67, 28.35], [-4.64, -6.84, 30.62], [-6.29, -8.74, 30.67], [-8.11, -6.17, 6.82], [-2.7, -4.57, 7.13], [-8.1, -6.76, 9.16], [-9.9, -8.36, 9.46], [-8.1, -4.99, 12.18], [-2.7, -6.58, 12.48], [-8.1, -8.79, 14.55], [-9.91, -7.19, 14.84], [-8.1, -6.03, 17.44], [-2.7, -4.44, 17.74], [-8.1, -6.64, 19.81], [-9.91, -8.24, 20.1], [-8.1, -4.99, 22.7], [-2.7, -6.58, 23.0], [-8.1, -8.79, 25.07], [-9.91, -7.19, 25.36], [-8.13, -6.3, 27.95], [-2.7, -4.73, 28.37], [-8.15, -7.21, 30.75], [-10.1, -8.53, 30.77], [-1.09, -2.56, 44.83], [-3.19, -1.82, 45.02], [-0.19, -0.35, 42.65], [-1.09, -2.56, 42.68], [-1.09, -2.56, 40.37], [-6.19, -3.29, 40.37], [-0.19, -0.35, 38.08], [-1.09, -2.56, 38.08], [-1.09, -2.55, 35.8], [-0.18, -0.35, 35.75], [-0.18, -0.4, 33.56], [-1.08, -2.54, 33.5], [-4.09, -4.03, 44.83], [-6.19, -3.29, 45.02], [-3.19, -1.82, 42.65], [-4.09, -4.03, 42.68], [-4.09, -4.03, 40.37], [-1.99, -4.76, 40.37], [-3.19, -1.82, 38.08], [-4.09, -4.03, 38.08], [-4.09, -4.03, 35.8], [-3.19, -1.82, 35.73], [-3.22, -1.82, 33.54], [-4.11, -4.03, 33.51], [-7.09, -5.5, 44.83], [-1.99, -4.76, 45.02], [-6.19, -3.29, 42.65], [-7.09, -5.5, 42.68], [-7.09, -5.5, 40.37], [-4.99, -6.23, 40.37], [-6.19, -3.29, 38.08], [-7.09, -5.5, 38.08], [-7.09, -5.5, 35.81], [-6.2, -3.3, 35.75], [-6.2, -3.33, 33.59], [-7.09, -5.5, 33.53], [-2.89, -6.97, 44.83], [-4.99, -6.23, 45.02], [-1.99, -4.76, 42.65], [-2.89, -6.97, 42.68], [-2.89, -6.97, 40.37], [-7.99, -7.7, 40.37], [-1.99, -4.76, 38.08], [-2.89, -6.97, 38.08], [-2.89, -6.96, 35.8], [-1.99, -4.76, 35.75], [-2.0, -4.74, 33.56], [-2.88, -6.95, 33.54], [-5.89, -8.44, 44.83], [-7.99, -7.7, 45.02], [-4.99, -6.23, 42.65], [-5.89, -8.44, 42.68], [-5.89, -8.44, 40.37], [-0.19, -0.35, 40.37], [-4.99, -6.23, 38.08], [-5.89, -8.44, 38.08], [-5.89, -8.44, 35.8], [-4.99, -6.24, 35.74], [-4.98, -6.25, 33.52], [-5.88, -8.41, 33.5], [-5.29, -1.09, 44.83], [-0.18, -0.35, 45.02], [-7.99, -7.7, 42.65], [-5.29, -1.09, 42.68], [-5.29, -1.09, 40.37], [-3.19, -1.82, 40.37], [-7.99, -7.7, 38.08], [-5.29, -1.09, 38.08], [-5.29, -1.09, 35.8], [-7.99, -7.7, 35.75], [-7.99, -7.65, 33.53], [-5.29, -1.1, 33.53]], "relaxed_positions_A": [[-4.5, -1.76, 6.82], [-6.3, -0.16, 7.13], [-4.5, -2.35, 9.16], [-6.3, -3.95, 9.46], [-4.5, -0.58, 12.18], [-6.3, -2.17, 12.48], [-4.5, -4.38, 14.55], [-6.3, -2.78, 14.84], [-4.5, -1.63, 17.44], [-6.3, -0.03, 17.74], [-4.5, -2.24, 19.81], [-6.3, -3.83, 20.1], [-4.5, -0.58, 22.7], [-6.3, -2.17, 23.0], [-4.5, -4.38, 25.07], [-6.3, -2.78, 25.36], [-4.5, -1.74, 27.98], [-6.3, -0.14, 28.37], [-4.42, -2.43, 30.44], [-6.32, -4.0, 30.51], [-0.9, -1.76, 6.82], [-2.7, -0.16, 7.13], [-8.1, -2.35, 9.16], [-2.7, -3.95, 9.46], [-0.9, -0.58, 12.18], [-2.7, -2.17, 12.48], [-8.1, -4.38, 14.55], [-2.7, -2.78, 14.84], [-0.9, -1.63, 17.44], [-2.7, -0.03, 17.74], [-8.1, -2.24, 19.81], [-2.7, -3.83, 20.1], [-0.9, -0.58, 22.7], [-2.7, -2.17, 23.0], [-8.1, -4.38, 25.07], [-2.7, -2.78, 25.36], [-0.91, -1.7, 27.81], [-2.73, -0.13, 28.23], [-8.08, -2.42, 30.14], [-2.58, -3.98, 30.65], [-4.5, -6.17, 6.82], [-6.3, -4.57, 7.13], [-4.5, -6.76, 9.16], [-6.3, -8.36, 9.46], [-4.5, -4.99, 12.18], [-6.3, -6.58, 12.48], [-4.5, -8.79, 14.55], [-6.3, -7.19, 14.84], [-4.5, -6.03, 17.44], [-6.3, -4.44, 17.74], [-4.5, -6.64, 19.81], [-6.3, -8.24, 20.1], [-4.5, -4.99, 22.7], [-6.3, -6.58, 23.0], [-4.5, -8.79, 25.07], [-6.3, -7.19, 25.36], [-4.51, -6.27, 28.11], [-6.31, -4.65, 28.27], [-4.61, -6.84, 30.57], [-6.28, -8.74, 30.65], [-8.11, -6.17, 6.82], [-2.7, -4.57, 7.13], [-8.1, -6.76, 9.16], [-9.9, -8.36, 9.46], [-8.1, -4.99, 12.18], [-2.7, -6.58, 12.48], [-8.1, -8.79, 14.55], [-9.91, -7.19, 14.84], [-8.1, -6.03, 17.44], [-2.7, -4.44, 17.74], [-8.1, -6.64, 19.81], [-9.91, -8.24, 20.1], [-8.1, -4.99, 22.7], [-2.7, -6.58, 23.0], [-8.1, -8.79, 25.07], [-9.91, -7.19, 25.36], [-8.14, -6.24, 27.9], [-2.7, -4.68, 28.34], [-8.13, -7.19, 30.76], [-10.05, -8.52, 30.74], [-1.1, -2.54, 44.77], [-3.19, -1.81, 44.96], [-0.2, -0.34, 42.59], [-1.09, -2.54, 42.62], [-1.1, -2.54, 40.31], [-6.2, -3.28, 40.31], [-0.19, -0.34, 38.02], [-1.1, -2.54, 38.02], [-1.1, -2.54, 35.76], [-0.19, -0.34, 35.68], [-0.19, -0.39, 33.49], [-1.08, -2.51, 33.49], [-4.1, -4.01, 44.77], [-6.2, -3.27, 44.96], [-3.2, -1.81, 42.59], [-4.1, -4.01, 42.62], [-4.1, -4.01, 40.31], [-2.0, -4.75, 40.31], [-3.2, -1.81, 38.02], [-4.1, -4.01, 38.02], [-4.09, -4.01, 35.76], [-3.2, -1.8, 35.64], [-3.23, -1.82, 33.44], [-4.12, -4.03, 33.48], [-7.1, -5.48, 44.77], [-1.99, -4.74, 44.96], [-6.2, -3.28, 42.59], [-7.1, -5.48, 42.62], [-7.1, -5.48, 40.31], [-5.0, -6.22, 40.31], [-6.2, -3.28, 38.02], [-7.1, -5.48, 38.02], [-7.1, -5.49, 35.77], [-6.2, -3.28, 35.68], [-6.21, -3.32, 33.51], [-7.1, -5.49, 33.51], [-2.9, -6.95, 44.77], [-4.99, -6.21, 44.96], [-2.0, -4.75, 42.59], [-2.9, -6.95, 42.62], [-2.9, -6.95, 40.31], [-8.0, -7.69, 40.31], [-2.0, -4.75, 38.02], [-2.9, -6.95, 38.02], [-2.89, -6.95, 35.76], [-1.99, -4.74, 35.68], [-2.01, -4.72, 33.47], [-2.88, -6.93, 33.51], [-5.9, -8.42, 44.77], [-8.0, -7.68, 44.96], [-5.0, -6.22, 42.59], [-5.9, -8.42, 42.62], [-5.9, -8.42, 40.31], [-0.19, -0.34, 40.31], [-5.0, -6.22, 38.02], [-5.9, -8.42, 38.02], [-5.9, -8.42, 35.76], [-5.0, -6.22, 35.66], [-4.97, -6.21, 33.45], [-5.88, -8.39, 33.49], [-5.3, -1.07, 44.77], [-0.19, -0.34, 44.96], [-8.0, -7.69, 42.59], [-5.3, -1.07, 42.62], [-5.3, -1.07, 40.31], [-3.2, -1.81, 40.31], [-8.0, -7.69, 38.02], [-5.3, -1.07, 38.02], [-5.29, -1.07, 35.76], [-8.0, -7.69, 35.68], [-7.98, -7.62, 33.47], [-5.3, -1.09, 33.51]], "largest_force_eV_per_A": 0.058}, "run_times": ["structure search with the learned potential PET-MAD and D3 (152 atoms): 255 s on 16 vCPUs (AMD EPYC).", "r²SCAN+rVV10 potentials and edges of a bulk crystal in our DFT code (8 atoms): 6 s on 16 vCPUs (Intel Xeon).", "HSE06 band edges of a bulk crystal in our DFT code (8 atoms): 6 s on 16 vCPUs (AMD EPYC).", "r²SCAN+rVV10 relaxation of a slab in our DFT code, 3 runs (72 to 152 atoms): 103 to 1,519 s each on 16 vCPUs (Intel Xeon).", "r²SCAN+rVV10 single point of a slab in our DFT code (152 atoms): 231 s on 60 vCPUs (AMD EPYC).", "r²SCAN+rVV10 single point of a slab in our DFT code, 2 runs (72 to 80 atoms): 116 to 252 s each on 16 vCPUs (Intel Xeon)."]}